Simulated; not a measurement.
{"material": "C2/m Al₂O₃(100) on Pbca PdSe₂(001)", "family": "junctions of semiconductors and insulators", "design": {"substrate": "PdSe2", "film": "Al2O3 C2/m", "fit": 1}, "method": "One abrupt interface between two stoichiometric slabs in vacuum, at 0 K, with the film strained to the substrate. Indices are on the axes of each space group's standard setting. Each crystal was relaxed beforehand in r²SCAN+rVV10 in VASP. The learned potential PET-MAD ranked its faces and endings, and with D3 chose the arrangement, and but for magnetic metals and some other magnets set the film's thinning and inner displacements and each slab's far face, which DFT holds as they are. r²SCAN+rVV10 in our DFT code (PAW, 480 eV, dipole correction) relaxed up to 6 Å on each side of the interface, and the same atoms of each slab alone, for up to three pairs of endings. The values are those of the pair with the highest work of separation less the cost of its two cuts, which is the potential's less what the bare slabs gain in DFT. Band edges are those of the unstrained bulk crystals in HSE06, plus any spin–orbit shift, lined up by the atoms' potentials in each slab's middle, and followed to the interface along any field there. The spin–orbit shifts of PdSe₂ are HSE06's own, on that build. They're how far the whole zone's edges move, against the mean potential, when the coupling is turned on.", "check_against_measurements": {"summary": "The valence offsets were compared with published measurements on 103 pairs, whatever face was measured, and the conduction offsets on 40, many of them derived from measured gaps. They were 0.91 and 0.93 eV off (root mean square). Half of the valence offsets were within 0.38 eV, but 19 missed by over 1 eV, and the worst by 3.9 eV. Sorted afterwards, those with a face that is said to be made neutral by a partly filled plane, or with a warning of a field, did no better than predicting no change, and those with a gap of over 6 eV were about 1.2 eV off. The work and the dipole are unchecked. About a fifth of the library was added after this comparison: most of its magnets, ordered alloys and semimetals, every crystal of over 24 atoms, and those with Pr, Nd or a noble gas.", "properties": {"valence offset": {"bar": "missed, with a mean error in a change of 0.92 eV, against a bar of 0.35 and 1.76 for predicting no change", "least_change_taken_as_resolved": "0.95 eV"}, "conduction offset": {"bar": "missed, with a mean error in a change of 0.70 eV, against a bar of 0.35 and 1.42 for predicting no change", "least_change_taken_as_resolved": "0.95 eV"}}}, "known_limit": "Our DFT code often warns that a k-mesh, which is shifted off Γ, lacks the crystal's symmetry. For 107 bulk crystals with that warning, the HSE06 gaps were within 0.1 eV of VASP's. Its effect on the slabs is untested.", "warnings": ["Nothing tests how far the two crystals would react in time, or whether this interface could be grown. Other faces, endings or oxygen contents can give very different values."], "caution": "Some of these results are doubtful; see the notes after them.", "substrate": {"formula": "PdSe2", "space_group": "Pbca", "lattice_lengths_A": [5.777, 5.901, 7.745], "face": "(001)", "cells_in_the_ending": 1, "outer_planes_before_relaxing": "Se₂, Pd₂ at 0.7 Å, Se₂ at 1.4 Å", "on_the_relaxed_bare_face": "each element's outermost atom lies at a depth of 0.0 Å for Se and 0.8 Å for Pd", "hse06_gap_eV": 0.6, "r2scan_rvv10_gap_without_spin_orbit_coupling_eV": 0.07, "spin_orbit_coupling_included": true, "bare_ionisation_energy_eV": 5.09, "bare_electron_affinity_eV": 4.49}, "film": {"formula": "Al2O3", "space_group": "C2/m", "lattice_lengths_A": [11.754, 2.903, 5.61], "face": "(100)", "cells_in_the_ending": 1, "outer_planes_before_relaxing": "AlO₂, Al at 0.9 Å, O₂ at 2.0 Å", "on_the_relaxed_bare_face": "each element's outermost atom lies at a depth of 0.0 Å for O and 0.3 Å for Al", "note": "The lattice lengths are the unstrained crystal's, and the bare levels the strained film's.", "hse06_gap_eV": 6.64, "r2scan_rvv10_gap_without_spin_orbit_coupling_eV": 5.57, "spin_orbit_coupling_included": false, "bare_ionisation_energy_eV": 7.89, "bare_electron_affinity_eV": 1.25}, "fit": "2 cells of Al₂O₃(100) on 1 of PdSe₂(001), with [001] along [100], in 34.1 Å² and 116 atoms; the film is strained by +3.0% and +1.6% in the plane and −2.3% along its normal", "values": {"valence_offset_eV": -2.63, "conduction_offset_eV": 3.41, "work_of_separation_J_per_m2": 0.45, "shortest_distance_across_A": 2.85, "interface_dipole_eV": 0.18, "alignment": "straddling (type I), with the lower conduction edge in PdSe₂ and the higher valence edge in PdSe₂"}, "standard_errors": {}, "definitions": {"valence_offset_eV": "The film's valence edge less the substrate's.", "conduction_offset_eV": "The film's conduction edge less the substrate's.", "work_of_separation_J_per_m2": "The energy to part the interface into two relaxed slabs, with the film still strained.", "shortest_distance_across_A": "The shortest distance between an atom of the substrate and one of the film.", "interface_dipole_eV": "How far joining raises the film's levels against the substrate's, from where a common vacuum level puts them."}, "search": ["the learned potential PET-MAD, with D3's dispersion, relaxed 32 placings, and has a work of separation of 0.44 J/m² for this one", "PdSe₂ ends, before relaxing and in one cell of its face, in Se₂, Pd₂ at 0.7 Å, Se₂ at 1.4 Å", "Al₂O₃ ends, before relaxing and in one cell of its face, in AlO₂, Al at 0.9 Å, O₂ at 2.0 Å"], "other_endings": [], "bonding": "shortest distance across 2.85 Å (Al–Se, the film's atom first); contacts within 1.17 times their covalent radii and 0.7 Å of both atoms' shortest: none", "structure": {"cell_A": [[5.777, 0.0, 0.0], [0.0, 5.901, 0.0], [0.0, 0.0, 57.6]], "symbols": "Se Se Pd Pd Se Se Se Se Pd Pd Se Se Se Se Pd Pd Se Se Se Se Pd Pd Se Se Se Se Pd Pd Se Se Se Se Pd Pd Se Se O O Al Al O O Al Al O O O O Al Al O O Al Al O O O O Al Al O O Al Al O O O O Al Al O O Al Al O O O O Al Al O O Al Al O O O O Al Al O O Al Al O O O O Al Al O O Al Al O O O O Al Al O O Al Al O O", "substrate_atoms": 36, "positions_from_the_learned_potential_A": [[5.14, 5.23, 6.97], [3.53, 2.28, 6.97], [2.92, 0.04, 7.75], [5.75, 2.99, 7.76], [0.64, 0.72, 8.41], [2.25, 3.67, 8.41], [3.53, 0.69, 10.78], [5.13, 3.64, 10.78], [0.0, 0.0, 11.48], [2.89, 2.95, 11.48], [2.24, 5.2, 12.2], [0.65, 2.25, 12.2], [5.13, 5.2, 14.63], [3.53, 2.25, 14.63], [2.89, 0.0, 15.36], [0.0, 2.95, 15.36], [0.65, 0.7, 16.08], [2.24, 3.65, 16.08], [3.53, 0.7, 18.51], [5.13, 3.65, 18.51], [0.0, 0.0, 19.23], [2.89, 2.95, 19.23], [2.24, 5.2, 19.95], [0.65, 2.25, 19.95], [5.13, 5.2, 22.38], [3.53, 2.25, 22.38], [2.89, 0.0, 23.1], [0.0, 2.95, 23.1], [0.64, 0.69, 23.81], [2.24, 3.64, 23.81], [3.53, 0.73, 26.17], [5.11, 3.68, 26.17], [0.01, 0.04, 26.86], [2.85, 3.0, 26.86], [2.26, 5.24, 27.62], [0.62, 2.28, 27.59], [5.44, 2.6, 50.63], [2.96, 2.6, 50.61], [4.21, 1.13, 50.38], [1.31, 2.6, 49.86], [1.29, 1.12, 48.88], [4.23, 1.13, 48.57], [4.19, 2.6, 47.63], [1.39, 1.13, 47.01], [2.58, 2.6, 46.91], [0.02, 2.6, 46.81], [1.23, 1.13, 45.08], [4.43, 4.08, 44.97], [5.63, 2.61, 44.92], [2.82, 1.13, 44.21], [2.76, 2.61, 43.26], [5.75, 2.6, 43.08], [5.69, 1.12, 42.12], [2.88, 2.6, 41.41], [4.08, 1.12, 41.37], [1.5, 4.08, 41.25], [2.7, 2.6, 39.51], [0.12, 2.61, 39.4], [1.32, 1.13, 39.35], [4.29, 2.61, 38.64], [4.23, 1.13, 37.69], [1.44, 1.12, 37.51], [1.38, 2.6, 36.55], [4.35, 1.12, 35.84], [5.55, 2.6, 35.8], [2.97, 2.61, 35.68], [4.18, 1.13, 33.95], [1.62, 4.08, 33.85], [2.81, 2.61, 33.76], [0.01, 1.14, 33.12], [5.74, 2.61, 32.17], [2.91, 2.61, 31.89], [2.89, 4.09, 30.92], [5.76, 2.61, 30.34], [1.24, 4.1, 30.18], [4.53, 4.09, 30.13], [5.44, 5.55, 50.63], [2.96, 5.55, 50.61], [4.21, 4.08, 50.38], [1.31, 5.55, 49.86], [1.29, 4.08, 48.88], [4.23, 4.08, 48.57], [4.19, 5.55, 47.63], [1.39, 4.08, 47.01], [2.58, 5.55, 46.91], [0.02, 5.55, 46.81], [1.23, 4.08, 45.08], [4.43, 1.13, 44.97], [5.63, 5.56, 44.92], [2.82, 4.08, 44.21], [2.76, 5.56, 43.26], [5.75, 5.55, 43.08], [5.69, 4.07, 42.12], [2.88, 5.55, 41.41], [4.08, 4.07, 41.37], [1.5, 1.13, 41.25], [2.7, 5.55, 39.51], [0.12, 5.56, 39.4], [1.32, 4.08, 39.35], [4.29, 5.56, 38.64], [4.23, 4.08, 37.69], [1.44, 4.07, 37.51], [1.38, 5.55, 36.55], [4.35, 4.07, 35.84], [5.55, 5.55, 35.8], [2.97, 5.56, 35.68], [4.18, 4.08, 33.95], [1.62, 1.13, 33.85], [2.8, 5.56, 33.77], [0.01, 4.08, 33.13], [5.74, 5.56, 32.19], [2.92, 5.55, 31.91], [2.9, 1.12, 30.92], [5.76, 5.56, 30.38], [1.24, 1.12, 30.19], [4.52, 1.12, 30.14]], "relaxed_positions_A": [[5.14, 5.23, 6.97], [3.53, 2.28, 6.97], [2.92, 0.04, 7.75], [5.75, 2.99, 7.76], [0.64, 0.72, 8.41], [2.25, 3.67, 8.41], [3.53, 0.69, 10.78], [5.13, 3.64, 10.78], [0.0, 0.0, 11.48], [2.89, 2.95, 11.48], [2.24, 5.2, 12.2], [0.65, 2.25, 12.2], [5.13, 5.2, 14.63], [3.53, 2.25, 14.63], [2.89, 0.0, 15.36], [0.0, 2.95, 15.36], [0.65, 0.7, 16.08], [2.24, 3.65, 16.08], [3.53, 0.7, 18.51], [5.13, 3.65, 18.51], [0.0, 0.0, 19.23], [2.89, 2.95, 19.23], [2.24, 5.2, 19.95], [0.65, 2.25, 19.95], [5.13, 5.2, 22.38], [3.53, 2.25, 22.38], [2.89, 0.0, 23.1], [0.0, 2.95, 23.1], [0.65, 0.7, 23.81], [2.24, 3.65, 23.81], [3.53, 0.74, 26.18], [5.1, 3.7, 26.17], [0.01, 0.03, 26.87], [2.86, 3.0, 26.87], [2.26, 5.23, 27.64], [0.62, 2.28, 27.59], [5.44, 2.6, 50.64], [2.97, 2.6, 50.62], [4.21, 1.13, 50.39], [1.31, 2.6, 49.87], [1.3, 1.12, 48.88], [4.23, 1.13, 48.58], [4.19, 2.6, 47.64], [1.4, 1.13, 47.02], [2.58, 2.6, 46.92], [0.02, 2.6, 46.82], [1.24, 1.13, 45.09], [4.43, 4.08, 44.98], [5.63, 2.61, 44.93], [2.82, 1.13, 44.22], [2.77, 2.61, 43.27], [5.75, 2.6, 43.09], [5.69, 1.12, 42.13], [2.89, 2.6, 41.42], [4.08, 1.12, 41.38], [1.5, 4.08, 41.26], [2.7, 2.6, 39.52], [0.12, 2.61, 39.41], [1.32, 1.13, 39.36], [4.29, 2.61, 38.65], [4.24, 1.13, 37.7], [1.44, 1.12, 37.52], [1.38, 2.6, 36.56], [4.35, 1.12, 35.85], [5.55, 2.6, 35.81], [2.97, 2.61, 35.69], [4.18, 1.13, 33.95], [1.62, 4.08, 33.86], [2.81, 2.61, 33.77], [0.01, 1.14, 33.13], [5.74, 2.61, 32.18], [2.91, 2.61, 31.9], [2.9, 4.09, 30.93], [5.76, 2.61, 30.35], [1.24, 4.1, 30.18], [4.53, 4.09, 30.14], [5.44, 5.55, 50.64], [2.97, 5.55, 50.62], [4.21, 4.08, 50.39], [1.31, 5.55, 49.87], [1.3, 4.08, 48.88], [4.23, 4.08, 48.58], [4.19, 5.55, 47.64], [1.4, 4.08, 47.02], [2.58, 5.55, 46.92], [0.02, 5.55, 46.82], [1.24, 4.08, 45.09], [4.43, 1.13, 44.98], [5.63, 5.56, 44.93], [2.82, 4.08, 44.22], [2.77, 5.56, 43.27], [5.75, 5.55, 43.09], [5.69, 4.07, 42.13], [2.89, 5.55, 41.42], [4.08, 4.07, 41.38], [1.5, 1.13, 41.26], [2.7, 5.55, 39.52], [0.12, 5.56, 39.41], [1.32, 4.08, 39.36], [4.29, 5.56, 38.65], [4.24, 4.08, 37.7], [1.44, 4.07, 37.52], [1.38, 5.55, 36.56], [4.35, 4.08, 35.85], [5.55, 5.55, 35.81], [2.97, 5.56, 35.69], [4.18, 4.08, 33.96], [1.62, 1.13, 33.85], [2.81, 5.56, 33.78], [0.01, 4.08, 33.14], [5.74, 5.56, 32.2], [2.92, 5.55, 31.91], [2.9, 1.13, 30.93], [5.75, 5.56, 30.39], [1.24, 1.12, 30.2], [4.53, 1.12, 30.14]], "largest_force_eV_per_A": 0.024}, "notes_on_the_results": {"warnings": ["The comparison with measurements had no search of the whole zone, and took every spin–orbit shift from r²SCAN, so it doesn't test how the edges of PdSe₂ are found here."]}, "run_times": ["structure search with the learned potential PET-MAD and D3 (116 atoms): 265 s on 16 vCPUs (AMD EPYC).", "r²SCAN+rVV10 potentials and edges of a bulk crystal in our DFT code, 2 runs (10 to 12 atoms): 5 to 7 s each on 16 vCPUs (AMD EPYC, Intel Xeon).", "HSE06 band edges of a bulk crystal in our DFT code, 2 runs (10 to 12 atoms): 19 to 27 s each on 16 vCPUs (AMD EPYC, Intel Xeon).", "r²SCAN+rVV10 relaxation of a slab in our DFT code, 3 runs (36 to 116 atoms): 69 to 334 s each on 16 vCPUs (AMD EPYC, Intel Xeon).", "r²SCAN+rVV10 single point of a slab in our DFT code, 3 runs (36 to 116 atoms): 35 to 166 s each on 16 vCPUs (AMD EPYC).", "HSE06 band edges of PdSe₂, at listed points and over the zone, in our DFT code (12 atoms): 21 s on 16 vCPUs (AMD EPYC).", "HSE06 band edges of PdSe₂ over the zone, without and with spin–orbit coupling, each started from r²SCAN, in our DFT code (12 atoms): 339 s on 16 vCPUs (Intel Xeon).", "HSE06 band edges of Al₂O₃, at listed points and over the zone, in our DFT code (10 atoms): 12 s on 16 vCPUs (Intel Xeon)."]}